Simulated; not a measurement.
{"series": "The (110) films of CoSi2 (fluorite), with O on the upper face", "what_changes": "the thickness", "about": "These values are gathered from the members' own records, and the series may have further members that aren't given here. A pair of members is compared in the methods that have both. The methods disagree on it if two put it in opposite orders, each by more than any stated margin, and it's otherwise too close to tell if one is within that margin. Signs are counted likewise. A percentage is null where the mean size is within the margin. Agreement between methods doesn't show that they're right.", "quantities": [{"quantity": "the ballistic conductance per area along [1-10], in 1/(fΩ m²)", "methods_and_checks": ["Plane-wave DFT in VASP, for perfect, free-standing cuts through the crystal, relaxed in r²SCAN, and scaled to each other method's lattice. The cover has one atom in each repeat of the bare film, or 5.0 per nm². It's perfectly ordered, so it changes the bands but scatters nothing. Its atoms lie 3.8 Å apart, in rows that are 5.3 Å apart and run at 0° to [1-10] and 90° to [001]. Sizes are nominal. The ballistic conductance counts the open channels at 300 K, and isn't a resistivity. It hasn't been checked against measurements."], "members": [{"member": "0.75 nm, of Co4OSi8", "r²SCAN": 0.614, "PBEsol": 0.615, "RPBE": 0.6}, {"member": "1.13 nm, of Co6OSi12", "r²SCAN": 0.584, "PBEsol": 0.609, "RPBE": 0.581}], "agreement": {"margin": 0.02, "all methods": {"on_each_member's_sign": {"agree": 2, "disagree": 0}, "on_each_pair's_order": {"agree": 0, "disagree": 0, "too_close_to_tell": 1}}, "PBEsol against r²SCAN": {"on_each_member's_sign": {"agree": 2, "disagree": 0}, "on_each_pair's_order": {"agree": 0, "disagree": 0, "too_close_to_tell": 1}, "mean_difference": 0.013, "mean_absolute_difference_as_percent_of_the_mean_size": 2.2, "mean_absolute_difference_in_changes_between_members_as_percent_of_their_mean_size": 80.0}, "RPBE against r²SCAN": {"on_each_member's_sign": {"agree": 2, "disagree": 0}, "on_each_pair's_order": {"agree": 0, "disagree": 0, "too_close_to_tell": 1}, "mean_difference": -0.0085, "mean_absolute_difference_as_percent_of_the_mean_size": 1.4, "mean_absolute_difference_in_changes_between_members_as_percent_of_their_mean_size": 36.7}}}, {"quantity": "the ballistic conductance per area along [001], in 1/(fΩ m²)", "methods_and_checks": ["Plane-wave DFT in VASP, for perfect, free-standing cuts through the crystal, relaxed in r²SCAN, and scaled to each other method's lattice. The cover has one atom in each repeat of the bare film, or 5.0 per nm². It's perfectly ordered, so it changes the bands but scatters nothing. Its atoms lie 3.8 Å apart, in rows that are 5.3 Å apart and run at 0° to [1-10] and 90° to [001]. Sizes are nominal. The ballistic conductance counts the open channels at 300 K, and isn't a resistivity. It hasn't been checked against measurements."], "members": [{"member": "0.75 nm, of Co4OSi8", "r²SCAN": 0.551, "PBEsol": 0.525, "RPBE": 0.505}, {"member": "1.13 nm, of Co6OSi12", "r²SCAN": 0.413, "PBEsol": 0.449, "RPBE": 0.43}], "agreement": {"margin": 0.02, "all methods": {"on_each_member's_sign": {"agree": 2, "disagree": 0}, "on_each_pair's_order": {"agree": 1, "disagree": 0}}, "PBEsol against r²SCAN": {"on_each_member's_sign": {"agree": 2, "disagree": 0}, "on_each_pair's_order": {"agree": 1, "disagree": 0}, "mean_difference": 0.005, "mean_absolute_difference_as_percent_of_the_mean_size": 6.4, "mean_absolute_difference_in_changes_between_members_as_percent_of_their_mean_size": 44.9}, "RPBE against r²SCAN": {"on_each_member's_sign": {"agree": 2, "disagree": 0}, "on_each_pair's_order": {"agree": 1, "disagree": 0}, "mean_difference": -0.0145, "mean_absolute_difference_as_percent_of_the_mean_size": 6.5, "mean_absolute_difference_in_changes_between_members_as_percent_of_their_mean_size": 45.7}}}, {"quantity": "the adsorption energy over half a molecule, in eV", "methods_and_checks": ["Plane-wave DFT in VASP, for perfect, free-standing cuts through the crystal, relaxed in r²SCAN, and scaled to each other method's lattice. The cover has one atom in each repeat of the bare film, or 5.0 per nm². It's perfectly ordered, so it changes the bands but scatters nothing. Its atoms lie 3.8 Å apart, in rows that are 5.3 Å apart and run at 0° to [1-10] and 90° to [001]. Sizes are nominal. The ballistic conductance counts the open channels at 300 K, and isn't a resistivity. It hasn't been checked against measurements."], "members": [{"member": "0.75 nm, of Co4OSi8", "r²SCAN": -3.75, "PBEsol": -3.7, "RPBE": -3.33}, {"member": "1.13 nm, of Co6OSi12", "r²SCAN": -3.69, "PBEsol": -3.63, "RPBE": -3.28}], "agreement": {"margin": 0.03, "all methods": {"on_each_member's_sign": {"agree": 2, "disagree": 0}, "on_each_pair's_order": {"agree": 1, "disagree": 0}}, "PBEsol against r²SCAN": {"on_each_member's_sign": {"agree": 2, "disagree": 0}, "on_each_pair's_order": {"agree": 1, "disagree": 0}, "mean_difference": 0.055, "mean_absolute_difference_as_percent_of_the_mean_size": 1.5, "mean_absolute_difference_in_changes_between_members_as_percent_of_their_mean_size": 16.7}, "RPBE against r²SCAN": {"on_each_member's_sign": {"agree": 2, "disagree": 0}, "on_each_pair's_order": {"agree": 1, "disagree": 0}, "mean_difference": 0.415, "mean_absolute_difference_as_percent_of_the_mean_size": 11.2, "mean_absolute_difference_in_changes_between_members_as_percent_of_their_mean_size": 16.7}}}]}